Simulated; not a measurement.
{"formula": "Ca3P6O6N8", "space_group": "P-3", "property": "infrared spectrum", "method": {"name": "r²SCAN, from the harmonic vibrations at Γ and the Born charges", "program": "dft", "known_error": "In our tests of r²SCAN on 200 measured infrared and Raman lines of 41 crystals, half of the frequencies were within 1.6% and nine in ten within 7%, soft ones worst, but no intensity was compared with a measurement."}, "notes": ["By symmetry, the optical modes are 11Ag + 11Eg, seen in Raman spectra alone; and 11Au + 11Eu, seen in infrared spectra alone.", "Only a few kinds of bond are examined in naming a mode's motion, so it may also stretch others.", "The lines are at their harmonic, transverse frequencies. Stability away from Γ wasn't calculated. Intensities are areas, averaged over directions and for a mole of the formula as it's written. A relative one has the largest as 100, and is null where symmetry forbids the line. Brackets give the direction of the field that is absorbed. Only the main shares of the kinetic energy are given.", "The remaining notes are on the crystal's structure and ground state.", "The gap in r²SCAN is typically 20 to 30% too narrow, by our tests."], "values": {"infrared_active_lines": 22, "strongest_line_cm-1": 906, "its_intensity_km_per_mol": 6871, "total_intensity_km_per_mol": 23762, "highest_polar_longitudinal_frequency_cm-1": 1281, "lines": [{"frequency_cm-1": 60, "symmetry": "Eu (⊥ c)", "relative_intensity": 17, "raman_active": false, "kinetic_energy": "Ca 77%"}, {"frequency_cm-1": 91, "symmetry": "Eg", "relative_intensity": null, "raman_active": true, "kinetic_energy": "Ca 92%"}, {"frequency_cm-1": 92, "symmetry": "Au (∥ c)", "relative_intensity": 2, "raman_active": false, "kinetic_energy": "Ca 70%, N 23%"}, {"frequency_cm-1": 147, "symmetry": "Eu (⊥ c)", "relative_intensity": 2, "raman_active": false, "kinetic_energy": "Ca 94%"}, {"frequency_cm-1": 156, "symmetry": "Ag", "relative_intensity": null, "raman_active": true, "kinetic_energy": "Ca 68%"}, {"frequency_cm-1": 175, "symmetry": "Ag", "relative_intensity": null, "raman_active": true, "kinetic_energy": "Ca 30%, O 28%, P 25%"}, {"frequency_cm-1": 178, "symmetry": "Au (∥ c)", "relative_intensity": 8, "raman_active": false, "kinetic_energy": "Ca 64%, N 23%"}, {"frequency_cm-1": 185, "symmetry": "Eg", "relative_intensity": null, "raman_active": true, "kinetic_energy": "O 44%, P 28%, N 25%"}, {"frequency_cm-1": 202, "symmetry": "Au (∥ c)", "relative_intensity": 6, "raman_active": false, "kinetic_energy": "N 47%, Ca 32%"}, {"frequency_cm-1": 206, "symmetry": "Ag", "relative_intensity": null, "raman_active": true, "kinetic_energy": "O 56%, N 30%"}, {"frequency_cm-1": 219, "symmetry": "Au (∥ c)", "relative_intensity": 0, "raman_active": false, "kinetic_energy": "O 64%, N 20%"}, {"frequency_cm-1": 222, "symmetry": "Eg", "relative_intensity": null, "raman_active": true, "kinetic_energy": "N 42%, P 34%, O 21%"}, {"frequency_cm-1": 250, "symmetry": "Eu (⊥ c)", "relative_intensity": 0, "raman_active": false, "kinetic_energy": "O 57%, N 22%, P 18%"}, {"frequency_cm-1": 300, "symmetry": "Ag", "relative_intensity": null, "raman_active": true, "kinetic_energy": "O 43%, N 29%, P 28%"}, {"frequency_cm-1": 313, "symmetry": "Eu (⊥ c)", "relative_intensity": 2, "raman_active": false, "kinetic_energy": "O 74%, N 21%"}, {"frequency_cm-1": 323, "symmetry": "Eg", "relative_intensity": null, "raman_active": true, "kinetic_energy": "O 64%, N 26%"}, {"frequency_cm-1": 345, "symmetry": "Au (∥ c)", "relative_intensity": 1, "raman_active": false, "kinetic_energy": "O 71%, N 24%"}, {"frequency_cm-1": 371, "symmetry": "Eg", "relative_intensity": null, "raman_active": true, "kinetic_energy": "O 57%, P 25%, N 18%"}, {"frequency_cm-1": 390, "symmetry": "Ag", "relative_intensity": null, "raman_active": true, "kinetic_energy": "N 38%, O 33%, P 29%"}, {"frequency_cm-1": 402, "symmetry": "Eu (⊥ c)", "relative_intensity": 11, "raman_active": false, "kinetic_energy": "P 39%, N 37%, O 23%"}, {"frequency_cm-1": 444, "symmetry": "Eu (⊥ c)", "relative_intensity": 21, "raman_active": false, "kinetic_energy": "O 36%, P 34%, N 29%"}, {"frequency_cm-1": 458, "symmetry": "Ag", "relative_intensity": null, "raman_active": true, "kinetic_energy": "N 41%, O 37%, P 22%"}, {"frequency_cm-1": 468, "symmetry": "Eg", "relative_intensity": null, "raman_active": true, "kinetic_energy": "P 59%, O 22%, N 19%"}, {"frequency_cm-1": 502, "symmetry": "Au (∥ c)", "relative_intensity": 0, "raman_active": false, "kinetic_energy": "N 56%, O 22%, P 22%"}, {"frequency_cm-1": 543, "symmetry": "Eg", "relative_intensity": null, "raman_active": true, "kinetic_energy": "N 52%, P 30%, O 18%"}, {"frequency_cm-1": 561, "symmetry": "Eu (⊥ c)", "relative_intensity": 32, "raman_active": false, "kinetic_energy": "P 45%, N 44%"}, {"frequency_cm-1": 578, "symmetry": "Au (∥ c)", "relative_intensity": 0, "raman_active": false, "kinetic_energy": "N 47%, P 34%, O 18%"}, {"frequency_cm-1": 586, "symmetry": "Ag", "relative_intensity": null, "raman_active": true, "kinetic_energy": "N 59%, P 23%, O 17%"}, {"frequency_cm-1": 649, "symmetry": "Au (∥ c)", "relative_intensity": 1, "raman_active": false, "kinetic_energy": "P 74%, O 18%"}, {"frequency_cm-1": 654, "symmetry": "Ag", "relative_intensity": null, "raman_active": true, "kinetic_energy": "N 80%"}, {"frequency_cm-1": 754, "symmetry": "Eu (⊥ c)", "relative_intensity": 0, "raman_active": false, "kinetic_energy": "N 46%, P 38%, O 16%"}, {"frequency_cm-1": 775, "symmetry": "Ag", "relative_intensity": null, "raman_active": true, "kinetic_energy": "P 74%, N 18%"}, {"frequency_cm-1": 815, "symmetry": "Eg", "relative_intensity": null, "raman_active": true, "kinetic_energy": "N 54%, P 38%", "motion": "stretches P–N"}, {"frequency_cm-1": 886, "symmetry": "Au (∥ c)", "relative_intensity": 9, "raman_active": false, "kinetic_energy": "P 51%, N 43%", "motion": "stretches P–N"}, {"frequency_cm-1": 906, "symmetry": "Eu (⊥ c)", "relative_intensity": 100, "raman_active": false, "kinetic_energy": "N 85%", "motion": "stretches P–N"}, {"frequency_cm-1": 955, "symmetry": "Eg", "relative_intensity": null, "raman_active": true, "kinetic_energy": "N 74%, P 19%", "motion": "stretches P–N"}, {"frequency_cm-1": 1040, "symmetry": "Au (∥ c)", "relative_intensity": 44, "raman_active": false, "kinetic_energy": "O 59%, P 39%", "motion": "stretches P–O"}, {"frequency_cm-1": 1058, "symmetry": "Eg", "relative_intensity": null, "raman_active": true, "kinetic_energy": "O 54%, P 38%", "motion": "stretches P–O"}, {"frequency_cm-1": 1073, "symmetry": "Eu (⊥ c)", "relative_intensity": 11, "raman_active": false, "kinetic_energy": "O 56%, P 43%", "motion": "stretches P–O"}, {"frequency_cm-1": 1105, "symmetry": "Ag", "relative_intensity": null, "raman_active": true, "kinetic_energy": "O 60%, P 40%", "motion": "stretches P–O"}, {"frequency_cm-1": 1147, "symmetry": "Ag", "relative_intensity": null, "raman_active": true, "kinetic_energy": "N 80%, P 19%", "motion": "stretches P–N"}, {"frequency_cm-1": 1191, "symmetry": "Eu (⊥ c)", "relative_intensity": 62, "raman_active": false, "kinetic_energy": "N 83%, P 17%", "motion": "stretches P–N"}, {"frequency_cm-1": 1204, "symmetry": "Eg", "relative_intensity": null, "raman_active": true, "kinetic_energy": "N 81%, P 18%", "motion": "stretches P–N"}, {"frequency_cm-1": 1240, "symmetry": "Au (∥ c)", "relative_intensity": 16, "raman_active": false, "kinetic_energy": "N 84%, P 16%", "motion": "stretches P–N"}]}, "structure": {"cell": {"a": 7.224, "c": 5.834}, "sites": [["Ca", "1a", 0, 0, 0], ["Ca", "2d", "1/3", "2/3", 0.1184], ["P", "6g", 0.1779, 0.3966, 0.6172], ["O", "6g", 0.0748, 0.3605, 0.8532], ["N", "2d", "1/3", "2/3", 0.5878], ["N", "6g", 0.0334, 0.3338, 0.3896]], "relaxed_in": "r²SCAN", "starting_structure": "a guess, made by putting other elements into another crystal's structure, and relaxing or resizing it with learned potentials"}, "ground_state": {"method": "r²SCAN", "program": "dft", "energy_above_hull_meV_per_atom": 4, "magnetic_order": "none"}, "notes_on_the_results": {"notes": ["The Born charges, as means over directions and each element's atoms, are 2.66 for Ca, 3.63 for P, −1.83 for O and −2.35 for N. A line's dipole needn't follow from the mean Born charges, since their principal values run from −2.40 to −1.47 for O and from −3.62 to −1.37 for N."]}, "run_times": {"this_property": ["r²SCAN DFPT Γ-point phonons, permittivity and Born charges with their ground state (23 atoms, 4×4×4 k-mesh, further k-points of its own for the field's response): 43 s on 16 vCPUs (AMD EPYC)."]}}